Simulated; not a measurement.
{"material": "Cm AlGa₃N₄(010) [wurtzite (11-20)] on P6₃mc ZnO(11-20)", "family": "junctions of semiconductors and insulators", "design": {"substrate": "ZnO", "film": "AlGa3N4", "fit": 1}, "method": "One abrupt interface between two stoichiometric slabs in vacuum, at 0 K, with the film strained to the substrate. Indices are on the axes of each space group's standard setting. Each crystal was relaxed beforehand in r²SCAN+rVV10 in VASP. The learned potential PET-MAD ranked its faces and endings, and with D3 chose the arrangement, and but for magnetic metals and some other magnets set the film's thinning and inner displacements and each slab's far face, which DFT holds as they are. r²SCAN+rVV10 in our DFT code (PAW, 480 eV, dipole correction) relaxed up to 6 Å on each side of the interface, and the same atoms of each slab alone, for up to three pairs of endings. The values are those of the pair with the highest work of separation less the cost of its two cuts, which is the potential's less what the bare slabs gain in DFT. Band edges are those of the unstrained bulk crystals in HSE06, plus any spin–orbit shift from r²SCAN in VASP, lined up by the atoms' potentials in each slab's middle, and followed to the interface along any field there.", "check_against_measurements": {"summary": "The valence offsets were compared with published measurements on 103 pairs, whatever face was measured, and the conduction offsets on 40, many of them derived from measured gaps. They were 0.91 and 0.93 eV off (root mean square). Half of the valence offsets were within 0.38 eV, but 19 missed by over 1 eV, and the worst by 3.9 eV. Sorted afterwards, those with a face that is said to be made neutral by a partly filled plane, or with a warning of a field, did no better than predicting no change, and those with a gap of over 6 eV were about 1.2 eV off. The work and the dipole are unchecked. About a fifth of the library was added after this comparison: most of its magnets, ordered alloys and semimetals, every crystal of over 24 atoms, and those with Pr, Nd or a noble gas.", "properties": {"valence offset": {"bar": "missed, with a mean error in a change of 0.92 eV, against a bar of 0.35 and 1.76 for predicting no change", "least_change_taken_as_resolved": "0.95 eV"}, "conduction offset": {"bar": "missed, with a mean error in a change of 0.70 eV, against a bar of 0.35 and 1.42 for predicting no change", "least_change_taken_as_resolved": "0.95 eV"}}}, "known_limit": "Our DFT code often warns that a k-mesh, which is shifted off Γ, lacks the crystal's symmetry. For 107 bulk crystals with that warning, the HSE06 gaps were within 0.1 eV of VASP's. Its effect on the slabs is untested.", "warnings": ["AlGa₃N₄ is a small ordered cell, which stands for a crystal whose mixed atoms are usually disordered. Its gap and band edges may differ from a random one's by a few tenths of an eV.", "Nothing tests how far the two crystals would react in time, or whether this interface could be grown. Other faces, endings or oxygen contents can give very different values."], "substrate": {"formula": "ZnO", "space_group": "P6_3mc", "lattice_lengths_A": [3.232, 3.232, 5.202], "face": "(11-20)", "cells_in_the_ending": 1, "outer_planes_before_relaxing": "Zn₂O₂, Zn₂O₂ at 1.6 Å", "on_the_relaxed_bare_face": "each element's outermost atom lies at a depth of 0.0 Å for O and 0.2 Å for Zn", "hse06_gap_eV": 2.52, "r2scan_rvv10_gap_without_spin_orbit_coupling_eV": 1.19, "spin_orbit_coupling_included": true, "bare_ionisation_energy_eV": 7.19, "bare_electron_affinity_eV": 4.67}, "film": {"formula": "AlGa3N4", "space_group": "Cm", "lattice_lengths_A": [11.642, 3.161, 5.475], "face": "(010)", "cells_in_the_ending": 1, "outer_planes_before_relaxing": "AlGa₃N₄, AlGa₃N₄ at 1.6 Å", "on_the_relaxed_bare_face": "each element's outermost atom lies at a depth of 0.0 Å for N, 0.2 Å for Ga and 0.3 Å for Al", "note": "The lattice lengths are the unstrained crystal's, and the bare levels the strained film's.", "hse06_gap_eV": 3.73, "r2scan_rvv10_gap_without_spin_orbit_coupling_eV": 2.87, "spin_orbit_coupling_included": true, "bare_ionisation_energy_eV": 6.74, "bare_electron_affinity_eV": 3.01}, "fit": "1 cell of AlGa₃N₄(010) on 2 of ZnO(11-20), with [001] along [1-100], in 58.2 Å² and 208 atoms; the film is strained by +2.2% and +1.3% in the plane and −0.9% along its normal", "values": {"valence_offset_eV": 0.58, "conduction_offset_eV": 1.79, "work_of_separation_J_per_m2": 3.58, "shortest_distance_across_A": 1.83, "interface_dipole_eV": 0.13, "alignment": "staggered (type II), with the lower conduction edge in ZnO and the higher valence edge in AlGa₃N₄"}, "standard_errors": {}, "definitions": {"valence_offset_eV": "The film's valence edge less the substrate's.", "conduction_offset_eV": "The film's conduction edge less the substrate's.", "work_of_separation_J_per_m2": "The energy to part the interface into two relaxed slabs, with the film still strained.", "shortest_distance_across_A": "The shortest distance between an atom of the substrate and one of the film.", "interface_dipole_eV": "How far joining raises the film's levels against the substrate's, from where a common vacuum level puts them."}, "search": ["the learned potential PET-MAD, with D3's dispersion, relaxed 32 placings, and has a work of separation of 3.56 J/m² for this one", "ZnO ends, before relaxing and in one cell of its face, in Zn₂O₂, Zn₂O₂ at 1.6 Å", "AlGa₃N₄ ends, before relaxing and in one cell of its face, in AlGa₃N₄, AlGa₃N₄ at 1.6 Å", "AlGa₃N₄'s indices are on its ordered cell's axes, and its (010) is the (11-20) face of its parent wurtzite"], "other_endings": [], "bonding": "shortest distance across 1.83 Å (Al–O, the film's atom first); contacts within 1.17 times their covalent radii and 0.7 Å of both atoms' shortest: Al–O 1.7 per nm² at 1.83 Å, Ga–O 5.2 per nm² at 1.93 Å, N–Zn 6.9 per nm² at 1.95–1.97 Å", "structure": {"cell_A": [[0.0, 5.598, 0.0], [-10.404, 0.0, 0.0], [0.0, 0.0, 53.76]], "symbols": "Zn Zn O O Zn Zn O O Zn Zn O O Zn Zn O O Zn Zn O O Zn Zn O O Zn Zn O O Zn Zn O O Zn Zn O O Zn Zn O O Zn Zn O O Zn Zn O O Zn Zn O O Zn Zn O O Zn Zn O O Zn Zn O O Zn Zn O O Zn Zn O O Zn Zn O O Zn Zn O O Zn Zn O O Zn Zn O O Zn Zn O O Zn Zn O O Zn Zn O O Zn Zn O O Zn Zn O O Zn Zn O O Ga Ga Ga Al N N N N Ga Ga Ga Al N N N N Ga Ga Ga Al N N N N Ga Ga Ga Al N N N N Ga Ga Ga Al N N N N Ga Ga Ga Al N N N N Ga Ga Ga Al N N N N Ga Ga Ga Al N N N N Ga Ga Ga Al N N N N Ga Ga Ga Al N N N N Ga Ga Ga Al N N N N Ga Ga Ga Al N N N N", "substrate_atoms": 112, "positions_from_the_learned_potential_A": [[-5.34, 0.71, 7.25], [-2.74, 4.9, 7.25], [-1.96, 0.98, 7.0], [-4.56, 4.63, 7.01], [-5.2, 3.69, 8.57], [-2.6, 1.91, 8.58], [-1.97, 3.76, 8.63], [-4.57, 1.84, 8.63], [-5.21, 0.92, 10.26], [-2.61, 4.68, 10.26], [-1.98, 0.95, 10.22], [-4.58, 4.65, 10.22], [-5.2, 3.73, 11.85], [-2.6, 1.87, 11.85], [-1.97, 3.73, 11.85], [-4.57, 1.87, 11.85], [-5.2, 0.93, 13.46], [-2.6, 4.66, 13.46], [-1.97, 0.93, 13.46], [-4.57, 4.66, 13.46], [-5.2, 3.73, 15.08], [-2.6, 1.87, 15.08], [-1.97, 3.73, 15.08], [-4.57, 1.87, 15.08], [-5.2, 0.93, 16.69], [-2.6, 4.66, 16.69], [-1.97, 0.93, 16.69], [-4.57, 4.66, 16.69], [-5.2, 3.73, 18.31], [-2.6, 1.87, 18.31], [-1.97, 3.73, 18.31], [-4.57, 1.87, 18.31], [-5.2, 0.93, 19.93], [-2.6, 4.66, 19.93], [-1.97, 0.93, 19.93], [-4.57, 4.66, 19.93], [-5.2, 3.73, 21.54], [-2.6, 1.87, 21.54], [-1.97, 3.73, 21.54], [-4.57, 1.87, 21.54], [-5.2, 0.93, 23.14], [-2.6, 4.67, 23.15], [-1.97, 0.93, 23.15], [-4.57, 4.67, 23.15], [-5.21, 3.72, 24.74], [-2.6, 1.87, 24.75], [-1.98, 3.74, 24.77], [-4.58, 1.86, 24.76], [-5.2, 0.91, 26.35], [-2.6, 4.68, 26.36], [-1.98, 0.95, 26.37], [-4.58, 4.64, 26.35], [-5.15, 3.74, 28.01], [-2.54, 1.84, 28.03], [-1.96, 3.76, 28.01], [-4.57, 1.83, 28.0], [-0.14, 0.71, 7.25], [-7.94, 4.9, 7.25], [-7.16, 0.98, 7.0], [-9.76, 4.63, 7.01], [-0.0, 3.69, 8.57], [-7.8, 1.91, 8.58], [-7.17, 3.76, 8.63], [-9.77, 1.84, 8.63], [-0.01, 0.92, 10.26], [-7.81, 4.68, 10.26], [-7.19, 0.95, 10.22], [-9.79, 4.65, 10.22], [-10.4, 3.73, 11.85], [-7.8, 1.87, 11.85], [-7.18, 3.73, 11.85], [-9.78, 1.87, 11.85], [-10.4, 0.93, 13.46], [-7.8, 4.66, 13.46], [-7.18, 0.93, 13.46], [-9.78, 4.66, 13.46], [-10.4, 3.73, 15.08], [-7.8, 1.87, 15.08], [-7.18, 3.73, 15.08], [-9.78, 1.87, 15.08], [-10.4, 0.93, 16.69], [-7.8, 4.66, 16.69], [-7.18, 0.93, 16.69], [-9.78, 4.66, 16.69], [-10.4, 3.73, 18.31], [-7.8, 1.87, 18.31], [-7.18, 3.73, 18.31], [-9.78, 1.87, 18.31], [-10.4, 0.93, 19.93], [-7.8, 4.66, 19.93], [-7.18, 0.93, 19.93], [-9.78, 4.66, 19.93], [-10.4, 3.73, 21.54], [-7.8, 1.87, 21.54], [-7.18, 3.73, 21.54], [-9.78, 1.87, 21.54], [-10.4, 0.93, 23.14], [-7.8, 4.67, 23.15], [-7.18, 0.93, 23.15], [-9.77, 4.67, 23.15], [-0.0, 3.72, 24.75], [-7.81, 1.87, 24.75], [-7.18, 3.74, 24.78], [-9.78, 1.86, 24.77], [-10.4, 0.91, 26.36], [-7.8, 4.68, 26.38], [-7.18, 0.95, 26.37], [-9.77, 4.65, 26.36], [-10.34, 3.76, 28.02], [-7.74, 1.84, 28.03], [-7.19, 3.79, 28.07], [-9.77, 1.83, 28.0], [-5.21, 3.51, 46.52], [-7.82, 2.05, 46.5], [-0.0, 3.53, 46.51], [-2.59, 2.06, 46.49], [-7.03, 3.72, 46.66], [-9.63, 1.86, 46.76], [-1.81, 3.67, 46.7], [-4.36, 1.89, 46.71], [-10.3, 0.9, 45.24], [-2.49, 4.68, 45.22], [-5.09, 0.91, 45.24], [-7.68, 4.68, 45.2], [-1.87, 0.94, 45.18], [-4.45, 4.68, 45.2], [-7.06, 0.87, 45.19], [-9.6, 4.67, 45.2], [-5.11, 3.72, 43.59], [-7.7, 1.87, 43.59], [-10.3, 3.72, 43.59], [-2.49, 1.87, 43.59], [-7.09, 3.75, 43.61], [-9.66, 1.86, 43.63], [-1.86, 3.68, 43.61], [-4.42, 1.87, 43.62], [-10.31, 0.92, 42.05], [-2.49, 4.66, 42.05], [-5.09, 0.93, 42.05], [-7.69, 4.66, 42.05], [-1.88, 0.95, 42.05], [-4.46, 4.68, 42.05], [-7.06, 0.87, 42.05], [-9.61, 4.69, 42.05], [-5.1, 3.72, 40.48], [-7.7, 1.86, 40.48], [-10.29, 3.73, 40.48], [-2.49, 1.86, 40.48], [-7.08, 3.75, 40.48], [-9.66, 1.88, 40.48], [-1.86, 3.67, 40.48], [-4.41, 1.89, 40.48], [-10.31, 0.92, 38.92], [-2.49, 4.66, 38.92], [-5.09, 0.93, 38.92], [-7.69, 4.66, 38.92], [-1.88, 0.95, 38.92], [-4.46, 4.68, 38.92], [-7.06, 0.87, 38.92], [-9.61, 4.69, 38.92], [-5.1, 3.72, 37.35], [-7.7, 1.86, 37.35], [-10.29, 3.73, 37.35], [-2.49, 1.86, 37.35], [-7.08, 3.75, 37.35], [-9.66, 1.88, 37.35], [-1.86, 3.67, 37.35], [-4.41, 1.89, 37.35], [-10.31, 0.92, 35.79], [-2.49, 4.66, 35.79], [-5.09, 0.93, 35.79], [-7.69, 4.66, 35.79], [-1.88, 0.95, 35.79], [-4.46, 4.68, 35.79], [-7.06, 0.87, 35.79], [-9.61, 4.69, 35.79], [-5.11, 3.72, 34.23], [-7.69, 1.87, 34.23], [-10.29, 3.73, 34.23], [-2.49, 1.86, 34.23], [-7.09, 3.75, 34.23], [-9.66, 1.88, 34.23], [-1.86, 3.67, 34.23], [-4.41, 1.88, 34.23], [-10.31, 0.92, 32.67], [-2.49, 4.66, 32.67], [-5.09, 0.93, 32.67], [-7.69, 4.66, 32.67], [-1.89, 0.94, 32.68], [-4.46, 4.68, 32.67], [-7.06, 0.87, 32.67], [-9.61, 4.68, 32.67], [-5.11, 3.72, 31.1], [-7.7, 1.86, 31.11], [-10.29, 3.73, 31.1], [-2.49, 1.86, 31.12], [-7.09, 3.73, 31.11], [-9.66, 1.89, 31.1], [-1.86, 3.66, 31.1], [-4.41, 1.89, 31.09], [-10.34, 0.88, 29.59], [-2.53, 4.69, 29.6], [-5.14, 0.9, 29.59], [-7.73, 4.68, 29.58], [-1.86, 0.9, 29.62], [-4.45, 4.7, 29.57], [-7.06, 0.84, 29.58], [-9.61, 4.71, 29.57]], "relaxed_positions_A": [[-5.34, 0.71, 7.25], [-2.74, 4.9, 7.25], [-1.96, 0.98, 7.0], [-4.56, 4.63, 7.01], [-5.2, 3.69, 8.57], [-2.6, 1.91, 8.58], [-1.97, 3.76, 8.63], [-4.57, 1.84, 8.63], [-5.21, 0.92, 10.26], [-2.61, 4.68, 10.26], [-1.98, 0.95, 10.22], [-4.58, 4.65, 10.22], [-5.2, 3.73, 11.85], [-2.6, 1.87, 11.85], [-1.97, 3.73, 11.85], [-4.57, 1.87, 11.85], [-5.2, 0.93, 13.46], [-2.6, 4.66, 13.46], [-1.97, 0.93, 13.46], [-4.57, 4.66, 13.46], [-5.2, 3.73, 15.08], [-2.6, 1.87, 15.08], [-1.97, 3.73, 15.08], [-4.57, 1.87, 15.08], [-5.2, 0.93, 16.69], [-2.6, 4.66, 16.69], [-1.97, 0.93, 16.69], [-4.57, 4.66, 16.69], [-5.2, 3.73, 18.31], [-2.6, 1.87, 18.31], [-1.97, 3.73, 18.31], [-4.57, 1.87, 18.31], [-5.2, 0.93, 19.93], [-2.6, 4.66, 19.93], [-1.97, 0.93, 19.93], [-4.57, 4.66, 19.93], [-5.2, 3.73, 21.54], [-2.6, 1.87, 21.54], [-1.97, 3.73, 21.54], [-4.57, 1.87, 21.54], [-5.2, 0.93, 23.15], [-2.6, 4.67, 23.15], [-1.97, 0.93, 23.15], [-4.57, 4.66, 23.15], [-5.21, 3.72, 24.75], [-2.6, 1.87, 24.76], [-1.98, 3.74, 24.76], [-4.58, 1.86, 24.76], [-5.2, 0.91, 26.36], [-2.6, 4.68, 26.37], [-1.97, 0.95, 26.36], [-4.58, 4.64, 26.35], [-5.14, 3.75, 28.01], [-2.53, 1.84, 28.04], [-1.95, 3.77, 28.0], [-4.57, 1.83, 28.0], [-0.14, 0.71, 7.25], [-7.94, 4.9, 7.25], [-7.16, 0.98, 7.0], [-9.76, 4.63, 7.01], [-0.0, 3.69, 8.57], [-7.8, 1.91, 8.58], [-7.17, 3.76, 8.63], [-9.77, 1.84, 8.63], [-0.01, 0.92, 10.26], [-7.81, 4.68, 10.26], [-7.19, 0.95, 10.22], [-9.79, 4.65, 10.22], [-10.4, 3.73, 11.85], [-7.8, 1.87, 11.85], [-7.18, 3.73, 11.85], [-9.78, 1.87, 11.85], [-10.4, 0.93, 13.46], [-7.8, 4.66, 13.46], [-7.18, 0.93, 13.46], [-9.78, 4.66, 13.46], [-10.4, 3.73, 15.08], [-7.8, 1.87, 15.08], [-7.18, 3.73, 15.08], [-9.78, 1.87, 15.08], [-10.4, 0.93, 16.69], [-7.8, 4.66, 16.69], [-7.18, 0.93, 16.69], [-9.78, 4.66, 16.69], [-10.4, 3.73, 18.31], [-7.8, 1.87, 18.31], [-7.18, 3.73, 18.31], [-9.78, 1.87, 18.31], [-10.4, 0.93, 19.93], [-7.8, 4.66, 19.93], [-7.18, 0.93, 19.93], [-9.78, 4.66, 19.93], [-10.4, 3.73, 21.54], [-7.8, 1.87, 21.54], [-7.18, 3.73, 21.54], [-9.78, 1.87, 21.54], [-10.41, 0.93, 23.15], [-7.8, 4.67, 23.16], [-7.18, 0.93, 23.15], [-9.77, 4.66, 23.15], [-0.0, 3.72, 24.75], [-7.81, 1.87, 24.76], [-7.18, 3.74, 24.78], [-9.78, 1.86, 24.76], [-10.4, 0.91, 26.36], [-7.8, 4.68, 26.39], [-7.17, 0.95, 26.36], [-9.77, 4.65, 26.35], [-10.33, 3.76, 28.02], [-7.74, 1.83, 28.03], [-7.19, 3.79, 28.07], [-9.77, 1.83, 28.0], [-5.21, 3.51, 46.53], [-7.82, 2.05, 46.51], [-0.0, 3.53, 46.52], [-2.59, 2.06, 46.49], [-7.03, 3.71, 46.66], [-9.63, 1.86, 46.76], [-1.81, 3.67, 46.71], [-4.36, 1.88, 46.72], [-10.3, 0.9, 45.24], [-2.49, 4.68, 45.23], [-5.09, 0.91, 45.24], [-7.68, 4.68, 45.21], [-1.87, 0.94, 45.18], [-4.45, 4.68, 45.2], [-7.06, 0.87, 45.2], [-9.6, 4.67, 45.2], [-5.1, 3.71, 43.6], [-7.69, 1.87, 43.6], [-10.29, 3.72, 43.6], [-2.49, 1.87, 43.59], [-7.09, 3.75, 43.61], [-9.66, 1.86, 43.63], [-1.86, 3.68, 43.62], [-4.41, 1.87, 43.63], [-10.31, 0.92, 42.06], [-2.49, 4.66, 42.06], [-5.09, 0.93, 42.06], [-7.69, 4.66, 42.06], [-1.88, 0.95, 42.06], [-4.46, 4.68, 42.06], [-7.06, 0.87, 42.06], [-9.61, 4.69, 42.06], [-5.1, 3.72, 40.49], [-7.69, 1.86, 40.49], [-10.29, 3.73, 40.49], [-2.49, 1.86, 40.49], [-7.08, 3.75, 40.49], [-9.66, 1.88, 40.49], [-1.86, 3.67, 40.49], [-4.41, 1.89, 40.49], [-10.31, 0.92, 38.93], [-2.49, 4.66, 38.93], [-5.09, 0.93, 38.93], [-7.69, 4.66, 38.93], [-1.88, 0.95, 38.93], [-4.46, 4.68, 38.93], [-7.06, 0.87, 38.93], [-9.61, 4.69, 38.93], [-5.1, 3.72, 37.36], [-7.69, 1.86, 37.36], [-10.29, 3.73, 37.36], [-2.49, 1.86, 37.36], [-7.08, 3.75, 37.36], [-9.66, 1.88, 37.36], [-1.86, 3.67, 37.36], [-4.41, 1.89, 37.36], [-10.31, 0.92, 35.79], [-2.49, 4.66, 35.79], [-5.09, 0.93, 35.79], [-7.69, 4.66, 35.79], [-1.88, 0.95, 35.79], [-4.46, 4.68, 35.79], [-7.06, 0.87, 35.79], [-9.61, 4.69, 35.79], [-5.11, 3.72, 34.23], [-7.7, 1.86, 34.23], [-10.29, 3.73, 34.23], [-2.49, 1.86, 34.24], [-7.08, 3.74, 34.23], [-9.66, 1.88, 34.23], [-1.86, 3.67, 34.23], [-4.41, 1.89, 34.23], [-10.31, 0.92, 32.67], [-2.49, 4.66, 32.67], [-5.09, 0.93, 32.67], [-7.69, 4.66, 32.67], [-1.89, 0.94, 32.68], [-4.45, 4.68, 32.67], [-7.06, 0.87, 32.68], [-9.61, 4.69, 32.67], [-5.11, 3.72, 31.1], [-7.7, 1.86, 31.11], [-10.29, 3.73, 31.11], [-2.49, 1.86, 31.12], [-7.09, 3.73, 31.11], [-9.65, 1.89, 31.1], [-1.85, 3.66, 31.1], [-4.41, 1.89, 31.1], [-10.33, 0.89, 29.59], [-2.53, 4.69, 29.6], [-5.14, 0.9, 29.59], [-7.72, 4.68, 29.58], [-1.86, 0.9, 29.63], [-4.45, 4.7, 29.57], [-7.06, 0.84, 29.58], [-9.6, 4.71, 29.57]], "largest_force_eV_per_A": 0.044}, "run_times": ["structure search with the learned potential PET-MAD and D3 (208 atoms): 395 s on 16 vCPUs (AMD EPYC).", "r²SCAN+rVV10 potentials and edges of a bulk crystal in our DFT code, 2 runs (4 to 8 atoms): 4 to 8 s each on 16 vCPUs (AMD EPYC, Intel Xeon).", "HSE06 band edges of a bulk crystal in our DFT code, 2 runs (4 to 8 atoms): 13 to 14 s each on 16 vCPUs (Intel Xeon).", "r²SCAN+rVV10 relaxation of a slab in our DFT code, 3 runs (96 to 208 atoms): 61 to 588 s each on 16 vCPUs (AMD EPYC, Intel Xeon).", "r²SCAN+rVV10 single point of a slab in our DFT code, 3 runs (96 to 208 atoms): 32 to 239 s each on 16 vCPUs (AMD EPYC)."]}